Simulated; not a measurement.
{"property": "nucleation of a metal on a surface: a small cluster", "metal": "Mn", "atoms": 3, "substrate": "bare tetragonal W₂N(001), of the β-Mo₂N type", "series": ["Mn clusters on bare tetragonal W₂N(001), of the β-Mo₂N type, by the number of atoms", "Clusters of 3 atoms on bare tetragonal W₂N(001), of the β-Mo₂N type, by the metal", "Clusters of 3 Mn atoms, by the substrate"], "slab": "The slab was cut from the bulk crystal, with 4 atomic layers. The lowest 2 are held at the bulk's places. Its cell has 96 atoms. This ordered crystal is a model of the cubic phase, whose N atoms are disordered. So a structure in which the slab's atoms have moved far can count some of that gain as binding.", "method": "Plane-wave PAW DFT, with a dipole correction, a 3×3 k-mesh and 0.15 eV of Gaussian smearing, from which the energies are extrapolated to none. PBEsol (cutoff 510 eV) chose the structures. r²SCAN+rVV10 (510 eV) and RPBE (510 eV) relaxed those again wherever they give a value, with no wider search. All are on r²SCAN+rVV10's lattice. In the DFT code each final energy had a search for lower electronic states with collinear spins, which doesn't try every magnetic order. There is no spin–orbit, zero-point or thermal term, and no vibrations were calculated. The free atom is in each method's lowest state, which needn't be the real atom's.", "search": "The learned potentials PET-MAD-S v1.6.0 and PET-OMat-S v1.0.0 (with D3) and a third one relaxed 530 random, grown and altered starts, and any that split or came within 4.3 Å of its periodic image was dropped. PBEsol at 450 eV on a 2×2 k-mesh shifted off Γ began to relax 8 of their low structures, and went on with 4, of which 2 had the full settings. A potential also chose some of the relaxations' steps, but every structure here ends on DFT's own forces (at most 0.06 eV/Å, or 0.08 in the other relaxed methods).", "definitions": "On the learned potentials most of this metal's clusters break bonds of this surface, so flat and heaped ones aren't compared. The energies are of the lowest structure that was met by relaxing clusters onto the surface, and include any reaction, so the binding against free atoms is only a lower bound. A positive binding is a gain.", "known_errors": "This method missed our own marks against measurements. In r²SCAN+rVV10, dimers' binding on metals had a median error of 47% (0.09 eV; always guessing the measured median gives 34%), too strong in 6 of 14, with the right sign in 10 of 11 changes over 0.1 eV. Lone atoms' binding, nearly all on metals, had a median error of 26% (0.53 eV; always guessing the measured median gives 15%), too strong in 21 of 26, with the right sign in 48 of 62 changes over 0.1 eV. Whether the flat cluster of six is the lower gave the observed wetting in 50 of 59 pairs, and wrongly said 'wets' in 9 and 'does not wet' in 0, while guessing that metals alone are wetted gets 50. No nitride, silica or passivated face was among these. A search of twice the effort from another seed, on 5 random pairs of this sort, ended over 0.1 eV lower for 3 of 10 structures and as much higher for 1 (by at most 0.6 eV, or 4% of that one's binding against free atoms).", "doubts": ["Some of these results are doubtful; see the notes after them."], "energies_eV": {"binding per atom, against lone adatoms": {"PBEsol": 0.11, "r²SCAN+rVV10": 0.18, "RPBE": 0.11}, "binding per atom, against free atoms": {"PBEsol": 4.61, "r²SCAN+rVV10": 4.01, "RPBE": 3.52}}, "agreement_on_the_sign": {"binding per atom, against lone adatoms": "all 3 methods agree"}, "structures_in_PBEsol": {"surface_cell_ang": [[12.1, 0.0], [0.0, 12.1]], "lowest": {"shape": "planar", "distances_between_neighbours_ang": [2.56, 2.56], "each_atom's_nearest_in_the_slab_ang": ["W 2.68, W 2.68, W 2.70, W 2.83", "N 1.81", "N 1.81"], "heights_over_the_clean_slab's_highest_atom_but_H_ang": [1.32, 0.93, 0.93], "slab_bonds_parted": {"N–W": 6}, "largest_move_of_a_slab_atom_but_H_ang": 1.76, "bader_charge_e": 0.48, "atoms'_Hirshfeld_moments_muB": [3.7, -1.4, -1.4], "moment_of_the_cell_muB": 1.4, "work_function_eV": 4.22, "binding_within_the_cluster_lifted_off_and_frozen_eV": 2.29, "binding_of_that_frozen_cluster_to_the_slab_eV": 11.55, "distance_to_its_periodic_image_ang": 9.6, "atoms_from_its_middle_ang": ["Mn -0.81 -0.81 0.26", "Mn 1.72 -0.90 -0.13", "Mn -0.90 1.72 -0.13"], "nearest_slab_atoms_ang": ["N -0.94 3.52 -0.01", "N 3.52 -0.94 -0.01", "W 0.61 0.61 -1.54", "W -2.59 0.46 -1.30", "W 0.46 -2.59 -1.30", "W 0.58 3.72 -1.26", "W 3.72 0.58 -1.26", "W -2.39 3.68 -1.33", "W 3.68 -2.39 -1.33", "W -2.44 -2.44 -1.39", "W -0.99 2.17 -3.19", "W 2.17 -0.99 -3.19", "W -0.97 -0.97 -3.08"]}}, "lone_adatom": {"binding_against_the_free_atom_eV": {"PBEsol": 4.51, "r²SCAN+rVV10": 3.82, "RPBE": 3.41}, "in_PBEsol": {"each_atom's_nearest_in_the_slab_ang": ["N 1.80"], "heights_over_the_clean_slab's_highest_atom_but_H_ang": [0.9], "slab_bonds_parted": {"N–W": 3}, "largest_move_of_a_slab_atom_but_H_ang": 1.77, "bader_charge_e": 0.13, "atoms'_Hirshfeld_moments_muB": [1.7], "moment_of_the_cell_muB": 1.5, "work_function_eV": 4.11}}, "free_atom's_unpaired_electrons": {"PBEsol": 5.0, "r²SCAN+rVV10": 5.0, "RPBE": 5.0}, "clean_slab_in_PBEsol": {"work_function_eV": 4.0}, "other_runs": "Those of the lone adatom, the clean slab and the other references are in this pair's record of two atoms, and each smaller cluster's in its own.", "notes_on_the_results": {"doubts": ["On the learned potentials, bonds of the slab parted under 75% of the clusters of four that were let down on it. Such structures are many, so a lower one may well have been missed, for the lone adatom too.", "The clean slab is magnetic in r²SCAN+rVV10, which may be an artefact, and the energies there include whatever of that magnetism the metal quenches."]}, "run_times": ["relaxations with a learned potential, and not DFT, 2 runs (99 atoms): 6 to 13 s each on one shared H100.", "search for a cluster's structures on the learned potential PET-MAD-S v1.6.0 (99 atoms): 1,271 s on 8 vCPUs (AMD EPYC).", "search for a cluster's structures on the learned potential PET-OMat-S v1.0.0 (99 atoms): 882 s on 8 vCPUs (AMD EPYC).", "PBEsol points of a first look at a cluster, in the DFT code, 4 runs (99 atoms): 151 to 272 s each on 16 vCPUs (AMD EPYC, AMD EPYC 9755, Intel Xeon).", "PBEsol points of a first look at a cluster (first steps chosen on PET-MAD-S v1.6.0, corrected to them), in the DFT code, 2 runs (99 atoms): 273 to 789 s each on 16 vCPUs (AMD EPYC, AMD EPYC 9755).", "PBEsol points of a first look at a cluster (first steps chosen on PET-OMat-S v1.0.0, corrected to them), in the DFT code, 2 runs (99 atoms): 177 to 191 s each on 16 vCPUs (AMD EPYC).", "PBEsol points that relax a cluster (first steps chosen on PET-OMat-S v1.0.0, corrected to them), in the DFT code, 2 runs (99 atoms): 290 to 341 s each on 16 vCPUs (Intel Xeon, Intel Xeon 6975P-C).", "PBEsol points that relax a cluster (first steps chosen on PET-MAD-S v1.6.0, corrected to them), in the DFT code, 2 runs (99 atoms): 275 to 837 s each on 16 vCPUs (AMD EPYC).", "PBEsol points that relax a cluster, with the search for lower states (first steps chosen on PET-MAD-S v1.6.0, corrected to them), in the DFT code (99 atoms): 1,721 s on 32 vCPUs (Intel Xeon).", "PBEsol points that relax a cluster, with the search for lower states (first steps chosen on PET-OMat-S v1.0.0, corrected to them), in the DFT code (99 atoms): 6,673 s on 32 vCPUs (Intel Xeon).", "r²SCAN+rVV10 points that relax a cluster, with the search for lower states (first steps chosen on PET-MAD-S v1.6.0, corrected to them), in the DFT code (99 atoms): 5,180 s on 32 vCPUs (AMD EPYC).", "RPBE points that relax a cluster, with the search for lower states (first steps chosen on PET-MAD-S v1.6.0, corrected to them), in the DFT code (99 atoms): 3,651 s on 32 vCPUs (Intel Xeon).", "PBEsol single points of a cluster lifted off its slab, with the search for lower states, in the DFT code (3 atoms): 31 s on 8 vCPUs (AMD EPYC)."]}